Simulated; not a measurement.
{"series": "Thermal ALD from MoO2(acac)2 and Al(CH3)3", "what_changes": "the film or its face", "about": "These values are gathered from the members' own records, and the series may have further members that aren't given here. A pair of members is compared in the methods that have both. The methods disagree on it if two put it in opposite orders, each by more than any stated margin, and it's otherwise too close to tell if one is within that margin. Signs are counted likewise. A percentage is null where the mean size is within the margin. Agreement between methods doesn't show that they're right.", "quantities": [{"quantity": "the lowest temperature at which one dose of the precursor by itself leaves a C atom a nm² in broken ligands, in K", "methods_and_checks": ["Our own mean-field simulations of thermal ALD on one face of the film, every 25 °C from 50 to 650 °C, with rate constants from plane-wave DFT: rev-vdW-DF2's structures and vibrations, and each functional's single points. Doses are 10 Pa of the precursor for 2 s and 100 Pa of each co-reactant for 10 s. optB88-vdW is close kin to rev-vdW-DF2, and RPBE has no dispersion, which can give a molecule a false barrier to landing. The model has only the film's own surface and buries free carbon only where a quantity says so, so it can miss the decomposition that ends a real window. It assumes that by-products never return, so that an uphill cycle can run, that a dose of Si or B limits itself, and that just one layer of a compound film can react in a cycle, and mixes freely. It also assumes that H and a co-reactant's own species don't crowd the precursor's, though in DFT's layers they do. Many windows rest on that, so a note gives rev-vdW-DF2's value with shared crowding where it differs. Each cycle has its own list of steps, whose choice can change a carbon-bearing precursor's growth hundreds of times, and decide whether there is any. A full layer can jam, since a step's products need their whole size in it, which can give a false lack of growth. Growth can be very sensitive to those sizes: making one residue 7% smaller cut one cycle's a hundredfold, and giving fragments that differ only in H their own sizes, in place of one, moved some onsets by over 200 K, in several functionals alike. Growth counts as the film's where it's near its composition, the precursor doesn't go on depositing with its residues, and no one foreign solid stays favoured, with over one atom a nm² of its foreign elements on the face, through all the doses (in unlimited growth, the precursor's) of the last cycle, or of most of the last ones where they swing. One usually is after some dose, so a real film may be impure. Growth doesn't count as self-limited where a longer dose of the precursor, or of a co-reactant with Al or Zn, was found to raise the deposit steeply, to several layers. All four functionals put every checked deposition from a halide, a carbonyl or RuO4 too far uphill, by about half of its enthalpy's mean size, so a lack of growth, or etching, may be false even where they agree. This model missed our pass mark against published processes (70% of each outcome right, and temperatures within 50 K, better than guessing their median and 75% in order). So did an earlier version, whose cases guided its changes. It ran at its own doses, on flat faces, and is fitted to no case, but wasn't built blind to any. Growth counted, self-limited or not, at any temperature that the paper tried, unless one foreign solid stayed favoured. The figures are rev-vdW-DF2's. Its new cases are too few for a pass. Of 6 processes that grew the metal, it grew it in 3, but all of those are just old cases with one more dose. In 6 that grew an oxide or a nitride, it grew no metal, but nothing else either. For 7 precursors, its temperatures of decomposition were a mean 219 K from the published ones (42% of the absolute temperature; +162 K with its sign), or 120 K (23%; +40 K) if their carbon can become graphite, against 85 K for guessing their median. Many of the published ones are only upper bounds, and one is disputed. On the old cases, which are no test of the changes, it grew the metal in 19 of the 24 that did (RPBE in 4, and rev-vdW-DF2 in 2 if every adsorbate crowds every other), and wrongly in 3 of the 11 that didn't. It was off by 78 K (16%; +58 K) in 18 lowest reported temperatures of growth, against 47 K for guessing, and by 267 K (50%; +255 K) in 8 of decomposition, or 126 K (24%; +37 K) with graphite, against 86 K. Temperatures outside 50 to 650 °C count as those ends, and without graphite 9 of the 15 precursors didn't decompose below 650 °C. Most of the processes that grew the metal burn the ligands of Ru, Rh or Ir, and none confirms the model's growth from a chloride, or of a silicide or an aluminide. The model also missed our pass mark on published processes for Co, Cu, Ni, Pt, W and four nitrides, with no silicide or aluminide among them. They were listed beforehand, but the model was then changed after runs on closely related cycles, and a few weren't calculated. In rev-vdW-DF2 it grew the metal in 13 of 15 that did (7 if every adsorbate crowds every other, and 4 in RPBE), though two of those were only a Cu precursor's own decomposition. The count stayed at 13 until more of nitrogen's steps were added, which made it 14, but that came after these results had been seen, so the gain is no test. It grew the metal in just 2 of 12 more that had been set aside as poorer tests. It grew a conducting nitride in 2 of 10 that did, and only from 450 °C. Of 28 that gave an oxide, another nitride or nothing, it wrongly grew the conductor in 11 (4 with that crowding), and nothing in 14. With O₂ or O₃ as the only co-reactant, all 12 processes of Co, Cu, Ni and W really gave oxides, but it gave the metal in 7. It was off by a mean 122 K (23% of the absolute temperature; +89 K with its sign) in 11 lowest reported temperatures of growth, most of all on the nitrides, against 79 K for guessing their median. In 11 temperatures of decomposition, many only bounds and none on Cu or Ni, it was off by 264 K (51%; +264 K), or 135 K (26%; +84 K) with graphite, against 66 K. Those figures count as 650 °C the 2 that didn't grow below that, and the 7 that didn't decompose (1 with graphite)."], "members": [{"member": "Mo(110)", "note": "Perhaps lower in rev-vdW-DF2, r²SCAN+rVV10, optB88-vdW and RPBE. The precursor's carbon has no sink in the model's main runs, so any that stays shuts the face, and limits the growth by assumption. A lack of deposition by the precursor alone, or a window's upper end, is therefore no sign that it's stable. In the other limit, if its carbon can also become graphite with no barrier, which may be too easy, the precursor alone first goes on depositing at 625 °C in rev-vdW-DF2. Only bare C atoms and chains become graphite, so any other fragments can jam the face, and delay that by over 100 K. Near or below the simulated amounts of C*, DFT's layers rebuild the face or react, so their saturation is unsure, and a real face may go on reacting.", "rev-vdW-DF2": 323.0, "r²SCAN+rVV10": 323.0, "optB88-vdW": 323.0, "RPBE": 323.0}, {"member": "Mo(111)", "note": "Perhaps lower in rev-vdW-DF2, r²SCAN+rVV10, optB88-vdW and RPBE. As the precursor lands, a ligand already lets go of much of its hold on the metal, so its binding includes that, and its first barriers aren't those of the whole molecule. Whether a search finds such a form is partly chance, and can make similar precursors' binding differ by over 2 eV. The precursor's carbon has no sink in the model's main runs, so any that stays shuts the face, and limits the growth by assumption. A lack of deposition by the precursor alone, or a window's upper end, is therefore no sign that it's stable. In the other limit, if its carbon can also become graphite with no barrier, which may be too easy, the precursor alone first goes on depositing at 475 °C in rev-vdW-DF2. Only bare C atoms and chains become graphite, so any other fragments can jam the face, and delay that by over 100 K.", "rev-vdW-DF2": 323.0, "r²SCAN+rVV10": 323.0, "optB88-vdW": 323.0, "RPBE": 323.0}, {"member": "Mo(321)", "note": "Perhaps lower in rev-vdW-DF2, r²SCAN+rVV10, optB88-vdW and RPBE. In the model all sites are alike, and each fragment and top has the best place that was found, so on this face every site can act as the step's edge, and the terraces have no paths of their own. As the precursor lands, a ligand already lets go of much of its hold on the metal, so its binding includes that, and its first barriers aren't those of the whole molecule. Whether a search finds such a form is partly chance, and can make similar precursors' binding differ by over 2 eV. The precursor's carbon has no sink in the model's main runs, so any that stays shuts the face, and limits the growth by assumption. A lack of deposition by the precursor alone, or a window's upper end, is therefore no sign that it's stable. In the other limit, if its carbon can also become graphite with no barrier, which may be too easy, the precursor alone first goes on depositing at 500 °C in rev-vdW-DF2. Only bare C atoms and chains become graphite, so any other fragments can jam the face, and delay that by over 100 K. Near or below the simulated amounts of C*, DFT's layers rebuild the face or react, so their saturation is unsure, and a real face may go on reacting.", "rev-vdW-DF2": 323.0, "r²SCAN+rVV10": 323.0, "optB88-vdW": 323.0, "RPBE": 323.0}], "agreement": {"margin": 25.0, "all methods but RPBE": {"on_each_member's_sign": {"agree": 3, "disagree": 0}, "on_each_pair's_order": {"agree": 0, "disagree": 0, "too_close_to_tell": 3}}, "all methods": {"on_each_member's_sign": {"agree": 3, "disagree": 0}, "on_each_pair's_order": {"agree": 0, "disagree": 0, "too_close_to_tell": 3}}, "r²SCAN+rVV10 against rev-vdW-DF2": {"on_each_member's_sign": {"agree": 3, "disagree": 0}, "on_each_pair's_order": {"agree": 0, "disagree": 0, "too_close_to_tell": 3}, "mean_difference": 0.0, "mean_absolute_difference_as_percent_of_the_mean_size": 0.0, "mean_absolute_difference_in_changes_between_members_as_percent_of_their_mean_size": null}, "optB88-vdW against rev-vdW-DF2": {"on_each_member's_sign": {"agree": 3, "disagree": 0}, "on_each_pair's_order": {"agree": 0, "disagree": 0, "too_close_to_tell": 3}, "mean_difference": 0.0, "mean_absolute_difference_as_percent_of_the_mean_size": 0.0, "mean_absolute_difference_in_changes_between_members_as_percent_of_their_mean_size": null}, "RPBE against rev-vdW-DF2": {"on_each_member's_sign": {"agree": 3, "disagree": 0}, "on_each_pair's_order": {"agree": 0, "disagree": 0, "too_close_to_tell": 3}, "mean_difference": 0.0, "mean_absolute_difference_as_percent_of_the_mean_size": 0.0, "mean_absolute_difference_in_changes_between_members_as_percent_of_their_mean_size": null}}}, {"quantity": "the lowest temperature at which the precursor by itself goes on depositing if its carbon can also become graphite with no barrier, in K", "methods_and_checks": ["Our own mean-field simulations of thermal ALD on one face of the film, every 25 °C from 50 to 650 °C, with rate constants from plane-wave DFT: rev-vdW-DF2's structures and vibrations, and each functional's single points. Doses are 10 Pa of the precursor for 2 s and 100 Pa of each co-reactant for 10 s. optB88-vdW is close kin to rev-vdW-DF2, and RPBE has no dispersion, which can give a molecule a false barrier to landing. The model has only the film's own surface and buries free carbon only where a quantity says so, so it can miss the decomposition that ends a real window. It assumes that by-products never return, so that an uphill cycle can run, that a dose of Si or B limits itself, and that just one layer of a compound film can react in a cycle, and mixes freely. It also assumes that H and a co-reactant's own species don't crowd the precursor's, though in DFT's layers they do. Many windows rest on that, so a note gives rev-vdW-DF2's value with shared crowding where it differs. Each cycle has its own list of steps, whose choice can change a carbon-bearing precursor's growth hundreds of times, and decide whether there is any. A full layer can jam, since a step's products need their whole size in it, which can give a false lack of growth. Growth can be very sensitive to those sizes: making one residue 7% smaller cut one cycle's a hundredfold, and giving fragments that differ only in H their own sizes, in place of one, moved some onsets by over 200 K, in several functionals alike. Growth counts as the film's where it's near its composition, the precursor doesn't go on depositing with its residues, and no one foreign solid stays favoured, with over one atom a nm² of its foreign elements on the face, through all the doses (in unlimited growth, the precursor's) of the last cycle, or of most of the last ones where they swing. One usually is after some dose, so a real film may be impure. Growth doesn't count as self-limited where a longer dose of the precursor, or of a co-reactant with Al or Zn, was found to raise the deposit steeply, to several layers. All four functionals put every checked deposition from a halide, a carbonyl or RuO4 too far uphill, by about half of its enthalpy's mean size, so a lack of growth, or etching, may be false even where they agree. This model missed our pass mark against published processes (70% of each outcome right, and temperatures within 50 K, better than guessing their median and 75% in order). So did an earlier version, whose cases guided its changes. It ran at its own doses, on flat faces, and is fitted to no case, but wasn't built blind to any. Growth counted, self-limited or not, at any temperature that the paper tried, unless one foreign solid stayed favoured. The figures are rev-vdW-DF2's. Its new cases are too few for a pass. Of 6 processes that grew the metal, it grew it in 3, but all of those are just old cases with one more dose. In 6 that grew an oxide or a nitride, it grew no metal, but nothing else either. For 7 precursors, its temperatures of decomposition were a mean 219 K from the published ones (42% of the absolute temperature; +162 K with its sign), or 120 K (23%; +40 K) if their carbon can become graphite, against 85 K for guessing their median. Many of the published ones are only upper bounds, and one is disputed. On the old cases, which are no test of the changes, it grew the metal in 19 of the 24 that did (RPBE in 4, and rev-vdW-DF2 in 2 if every adsorbate crowds every other), and wrongly in 3 of the 11 that didn't. It was off by 78 K (16%; +58 K) in 18 lowest reported temperatures of growth, against 47 K for guessing, and by 267 K (50%; +255 K) in 8 of decomposition, or 126 K (24%; +37 K) with graphite, against 86 K. Temperatures outside 50 to 650 °C count as those ends, and without graphite 9 of the 15 precursors didn't decompose below 650 °C. Most of the processes that grew the metal burn the ligands of Ru, Rh or Ir, and none confirms the model's growth from a chloride, or of a silicide or an aluminide. The model also missed our pass mark on published processes for Co, Cu, Ni, Pt, W and four nitrides, with no silicide or aluminide among them. They were listed beforehand, but the model was then changed after runs on closely related cycles, and a few weren't calculated. In rev-vdW-DF2 it grew the metal in 13 of 15 that did (7 if every adsorbate crowds every other, and 4 in RPBE), though two of those were only a Cu precursor's own decomposition. The count stayed at 13 until more of nitrogen's steps were added, which made it 14, but that came after these results had been seen, so the gain is no test. It grew the metal in just 2 of 12 more that had been set aside as poorer tests. It grew a conducting nitride in 2 of 10 that did, and only from 450 °C. Of 28 that gave an oxide, another nitride or nothing, it wrongly grew the conductor in 11 (4 with that crowding), and nothing in 14. With O₂ or O₃ as the only co-reactant, all 12 processes of Co, Cu, Ni and W really gave oxides, but it gave the metal in 7. It was off by a mean 122 K (23% of the absolute temperature; +89 K with its sign) in 11 lowest reported temperatures of growth, most of all on the nitrides, against 79 K for guessing their median. In 11 temperatures of decomposition, many only bounds and none on Cu or Ni, it was off by 264 K (51%; +264 K), or 135 K (26%; +84 K) with graphite, against 66 K. Those figures count as 650 °C the 2 that didn't grow below that, and the 7 that didn't decompose (1 with graphite)."], "members": [{"member": "Mo(110)", "note": "No temperature can be given in r²SCAN+rVV10 and RPBE. The precursor's carbon has no sink in the model's main runs, so any that stays shuts the face, and limits the growth by assumption. A lack of deposition by the precursor alone, or a window's upper end, is therefore no sign that it's stable. In the other limit, if its carbon can also become graphite with no barrier, which may be too easy, the precursor alone first goes on depositing at 625 °C in rev-vdW-DF2. Only bare C atoms and chains become graphite, so any other fragments can jam the face, and delay that by over 100 K. Near or below the simulated amounts of C*, DFT's layers rebuild the face or react, so their saturation is unsure, and a real face may go on reacting.", "rev-vdW-DF2": 898.0, "optB88-vdW": 898.0}, {"member": "Mo(111)", "note": "As the precursor lands, a ligand already lets go of much of its hold on the metal, so its binding includes that, and its first barriers aren't those of the whole molecule. Whether a search finds such a form is partly chance, and can make similar precursors' binding differ by over 2 eV. The precursor's carbon has no sink in the model's main runs, so any that stays shuts the face, and limits the growth by assumption. A lack of deposition by the precursor alone, or a window's upper end, is therefore no sign that it's stable. In the other limit, if its carbon can also become graphite with no barrier, which may be too easy, the precursor alone first goes on depositing at 475 °C in rev-vdW-DF2. Only bare C atoms and chains become graphite, so any other fragments can jam the face, and delay that by over 100 K.", "rev-vdW-DF2": 748.0, "r²SCAN+rVV10": 773.0, "optB88-vdW": 548.0, "RPBE": 623.0}, {"member": "Mo(321)", "note": "In the model all sites are alike, and each fragment and top has the best place that was found, so on this face every site can act as the step's edge, and the terraces have no paths of their own. As the precursor lands, a ligand already lets go of much of its hold on the metal, so its binding includes that, and its first barriers aren't those of the whole molecule. Whether a search finds such a form is partly chance, and can make similar precursors' binding differ by over 2 eV. The precursor's carbon has no sink in the model's main runs, so any that stays shuts the face, and limits the growth by assumption. A lack of deposition by the precursor alone, or a window's upper end, is therefore no sign that it's stable. In the other limit, if its carbon can also become graphite with no barrier, which may be too easy, the precursor alone first goes on depositing at 500 °C in rev-vdW-DF2. Only bare C atoms and chains become graphite, so any other fragments can jam the face, and delay that by over 100 K. Near or below the simulated amounts of C*, DFT's layers rebuild the face or react, so their saturation is unsure, and a real face may go on reacting.", "rev-vdW-DF2": 773.0, "r²SCAN+rVV10": 823.0, "optB88-vdW": 773.0, "RPBE": 698.0}], "agreement": {"margin": 25.0, "all methods but RPBE": {"on_each_member's_sign": {"agree": 3, "disagree": 0}, "on_each_pair's_order": {"agree": 2, "disagree": 0, "too_close_to_tell": 1}}, "all methods": {"on_each_member's_sign": {"agree": 3, "disagree": 0}, "on_each_pair's_order": {"agree": 2, "disagree": 0, "too_close_to_tell": 1}}, "optB88-vdW against rev-vdW-DF2": {"on_each_member's_sign": {"agree": 3, "disagree": 0}, "on_each_pair's_order": {"agree": 2, "disagree": 0, "too_close_to_tell": 1}, "mean_difference": -66.7, "mean_absolute_difference_as_percent_of_the_mean_size": 8.3, "mean_absolute_difference_in_changes_between_members_as_percent_of_their_mean_size": 133.3}, "r²SCAN+rVV10 against rev-vdW-DF2": {"on_each_member's_sign": {"agree": 2, "disagree": 0}, "on_each_pair's_order": {"agree": 0, "disagree": 0, "too_close_to_tell": 1}, "mean_difference": 37.5, "mean_absolute_difference_as_percent_of_the_mean_size": 4.9, "mean_absolute_difference_in_changes_between_members_as_percent_of_their_mean_size": null}, "RPBE against rev-vdW-DF2": {"on_each_member's_sign": {"agree": 2, "disagree": 0}, "on_each_pair's_order": {"agree": 0, "disagree": 0, "too_close_to_tell": 1}, "mean_difference": -100.0, "mean_absolute_difference_as_percent_of_the_mean_size": 13.1, "mean_absolute_difference_in_changes_between_members_as_percent_of_their_mean_size": null}}}, {"quantity": "the width of the film's window of self-limited growth up to 400 °C, in K (25 for each temperature in it)", "methods_and_checks": ["Our own mean-field simulations of thermal ALD on one face of the film, every 25 °C from 50 to 650 °C, with rate constants from plane-wave DFT: rev-vdW-DF2's structures and vibrations, and each functional's single points. Doses are 10 Pa of the precursor for 2 s and 100 Pa of each co-reactant for 10 s. optB88-vdW is close kin to rev-vdW-DF2, and RPBE has no dispersion, which can give a molecule a false barrier to landing. The model has only the film's own surface and buries free carbon only where a quantity says so, so it can miss the decomposition that ends a real window. It assumes that by-products never return, so that an uphill cycle can run, that a dose of Si or B limits itself, and that just one layer of a compound film can react in a cycle, and mixes freely. It also assumes that H and a co-reactant's own species don't crowd the precursor's, though in DFT's layers they do. Many windows rest on that, so a note gives rev-vdW-DF2's value with shared crowding where it differs. Each cycle has its own list of steps, whose choice can change a carbon-bearing precursor's growth hundreds of times, and decide whether there is any. A full layer can jam, since a step's products need their whole size in it, which can give a false lack of growth. Growth can be very sensitive to those sizes: making one residue 7% smaller cut one cycle's a hundredfold, and giving fragments that differ only in H their own sizes, in place of one, moved some onsets by over 200 K, in several functionals alike. Growth counts as the film's where it's near its composition, the precursor doesn't go on depositing with its residues, and no one foreign solid stays favoured, with over one atom a nm² of its foreign elements on the face, through all the doses (in unlimited growth, the precursor's) of the last cycle, or of most of the last ones where they swing. One usually is after some dose, so a real film may be impure. Growth doesn't count as self-limited where a longer dose of the precursor, or of a co-reactant with Al or Zn, was found to raise the deposit steeply, to several layers. All four functionals put every checked deposition from a halide, a carbonyl or RuO4 too far uphill, by about half of its enthalpy's mean size, so a lack of growth, or etching, may be false even where they agree. This model missed our pass mark against published processes (70% of each outcome right, and temperatures within 50 K, better than guessing their median and 75% in order). So did an earlier version, whose cases guided its changes. It ran at its own doses, on flat faces, and is fitted to no case, but wasn't built blind to any. Growth counted, self-limited or not, at any temperature that the paper tried, unless one foreign solid stayed favoured. The figures are rev-vdW-DF2's. Its new cases are too few for a pass. Of 6 processes that grew the metal, it grew it in 3, but all of those are just old cases with one more dose. In 6 that grew an oxide or a nitride, it grew no metal, but nothing else either. For 7 precursors, its temperatures of decomposition were a mean 219 K from the published ones (42% of the absolute temperature; +162 K with its sign), or 120 K (23%; +40 K) if their carbon can become graphite, against 85 K for guessing their median. Many of the published ones are only upper bounds, and one is disputed. On the old cases, which are no test of the changes, it grew the metal in 19 of the 24 that did (RPBE in 4, and rev-vdW-DF2 in 2 if every adsorbate crowds every other), and wrongly in 3 of the 11 that didn't. It was off by 78 K (16%; +58 K) in 18 lowest reported temperatures of growth, against 47 K for guessing, and by 267 K (50%; +255 K) in 8 of decomposition, or 126 K (24%; +37 K) with graphite, against 86 K. Temperatures outside 50 to 650 °C count as those ends, and without graphite 9 of the 15 precursors didn't decompose below 650 °C. Most of the processes that grew the metal burn the ligands of Ru, Rh or Ir, and none confirms the model's growth from a chloride, or of a silicide or an aluminide. The model also missed our pass mark on published processes for Co, Cu, Ni, Pt, W and four nitrides, with no silicide or aluminide among them. They were listed beforehand, but the model was then changed after runs on closely related cycles, and a few weren't calculated. In rev-vdW-DF2 it grew the metal in 13 of 15 that did (7 if every adsorbate crowds every other, and 4 in RPBE), though two of those were only a Cu precursor's own decomposition. The count stayed at 13 until more of nitrogen's steps were added, which made it 14, but that came after these results had been seen, so the gain is no test. It grew the metal in just 2 of 12 more that had been set aside as poorer tests. It grew a conducting nitride in 2 of 10 that did, and only from 450 °C. Of 28 that gave an oxide, another nitride or nothing, it wrongly grew the conductor in 11 (4 with that crowding), and nothing in 14. With O₂ or O₃ as the only co-reactant, all 12 processes of Co, Cu, Ni and W really gave oxides, but it gave the metal in 7. It was off by a mean 122 K (23% of the absolute temperature; +89 K with its sign) in 11 lowest reported temperatures of growth, most of all on the nitrides, against 79 K for guessing their median. In 11 temperatures of decomposition, many only bounds and none on Cu or Ni, it was off by 264 K (51%; +264 K), or 135 K (26%; +84 K) with graphite, against 66 K. Those figures count as 650 °C the 2 that didn't grow below that, and the 7 that didn't decompose (1 with graphite)."], "members": [{"member": "Mo(110)", "note": "The precursor's carbon has no sink in the model's main runs, so any that stays shuts the face, and limits the growth by assumption. A lack of deposition by the precursor alone, or a window's upper end, is therefore no sign that it's stable. In the other limit, if its carbon can also become graphite with no barrier, which may be too easy, the precursor alone first goes on depositing at 625 °C in rev-vdW-DF2. Only bare C atoms and chains become graphite, so any other fragments can jam the face, and delay that by over 100 K. Near or below the simulated amounts of C*, DFT's layers rebuild the face or react, so their saturation is unsure, and a real face may go on reacting.", "rev-vdW-DF2": 0.0, "r²SCAN+rVV10": 0.0, "optB88-vdW": 0.0, "RPBE": 0.0}, {"member": "Mo(111)", "note": "As the precursor lands, a ligand already lets go of much of its hold on the metal, so its binding includes that, and its first barriers aren't those of the whole molecule. Whether a search finds such a form is partly chance, and can make similar precursors' binding differ by over 2 eV. The precursor's carbon has no sink in the model's main runs, so any that stays shuts the face, and limits the growth by assumption. A lack of deposition by the precursor alone, or a window's upper end, is therefore no sign that it's stable. In the other limit, if its carbon can also become graphite with no barrier, which may be too easy, the precursor alone first goes on depositing at 475 °C in rev-vdW-DF2. Only bare C atoms and chains become graphite, so any other fragments can jam the face, and delay that by over 100 K.", "rev-vdW-DF2": 0.0, "r²SCAN+rVV10": 0.0, "optB88-vdW": 0.0, "RPBE": 0.0}, {"member": "Mo(321)", "note": "In the model all sites are alike, and each fragment and top has the best place that was found, so on this face every site can act as the step's edge, and the terraces have no paths of their own. As the precursor lands, a ligand already lets go of much of its hold on the metal, so its binding includes that, and its first barriers aren't those of the whole molecule. Whether a search finds such a form is partly chance, and can make similar precursors' binding differ by over 2 eV. The precursor's carbon has no sink in the model's main runs, so any that stays shuts the face, and limits the growth by assumption. A lack of deposition by the precursor alone, or a window's upper end, is therefore no sign that it's stable. In the other limit, if its carbon can also become graphite with no barrier, which may be too easy, the precursor alone first goes on depositing at 500 °C in rev-vdW-DF2. Only bare C atoms and chains become graphite, so any other fragments can jam the face, and delay that by over 100 K. Near or below the simulated amounts of C*, DFT's layers rebuild the face or react, so their saturation is unsure, and a real face may go on reacting.", "rev-vdW-DF2": 0.0, "r²SCAN+rVV10": 0.0, "optB88-vdW": 0.0, "RPBE": 0.0}], "agreement": {"margin": 25.0, "all methods but RPBE": {"on_each_member's_sign": {"agree": 0, "disagree": 0, "too_close_to_tell": 3}, "on_each_pair's_order": {"agree": 0, "disagree": 0, "too_close_to_tell": 3}}, "all methods": {"on_each_member's_sign": {"agree": 0, "disagree": 0, "too_close_to_tell": 3}, "on_each_pair's_order": {"agree": 0, "disagree": 0, "too_close_to_tell": 3}}, "r²SCAN+rVV10 against rev-vdW-DF2": {"on_each_member's_sign": {"agree": 0, "disagree": 0, "too_close_to_tell": 3}, "on_each_pair's_order": {"agree": 0, "disagree": 0, "too_close_to_tell": 3}, "mean_difference": 0.0, "mean_absolute_difference_as_percent_of_the_mean_size": null, "mean_absolute_difference_in_changes_between_members_as_percent_of_their_mean_size": null}, "optB88-vdW against rev-vdW-DF2": {"on_each_member's_sign": {"agree": 0, "disagree": 0, "too_close_to_tell": 3}, "on_each_pair's_order": {"agree": 0, "disagree": 0, "too_close_to_tell": 3}, "mean_difference": 0.0, "mean_absolute_difference_as_percent_of_the_mean_size": null, "mean_absolute_difference_in_changes_between_members_as_percent_of_their_mean_size": null}, "RPBE against rev-vdW-DF2": {"on_each_member's_sign": {"agree": 0, "disagree": 0, "too_close_to_tell": 3}, "on_each_pair's_order": {"agree": 0, "disagree": 0, "too_close_to_tell": 3}, "mean_difference": 0.0, "mean_absolute_difference_as_percent_of_the_mean_size": null, "mean_absolute_difference_in_changes_between_members_as_percent_of_their_mean_size": null}}}]}